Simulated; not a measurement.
{"formula": "La5Ge3S", "space_group": "P6_3/mcm", "property": "plasma frequency and Fermi velocity", "method": {"name": "r²SCAN", "program": "The DFT code and BoltzTraP2 26.3.1", "known_error": "In our tests on 28 metals, its plasma frequencies missed the measured ones by 13% in the median and were mostly too high, most of all in the magnets Fe and FeSn, at 1.7 and 2.6 times the measured."}, "notes": ["BoltzTraP2 interpolated the bands from 240 irreducible k-points. The sums over the Fermi surface are at 300 K, without spin–orbit coupling. The plasma frequency is Drude's, unscreened. All electrons are taken to have one mean free path λ, which isn't calculated. Correlations that make electrons heavier are left out.", "These are the figures of the magnetic order that is given, and can change much with that order."], "caution": "The crystal's structure or ground state is in some doubt; see the notes after the results.", "values": {"plasma_frequency_eV": 1.4, "rms_fermi_velocity_1e5_m_per_s": 2.07, "resistivity_times_mean_free_path_1e-16_ohm_m2": 56.7, "lowest_plasma_frequency_eV": 1.34, "highest_plasma_frequency_eV": 1.52, "resistivity_times_mean_free_path_along_best_axis_1e-16_ohm_m2": 43.6, "resistivity_times_mean_free_path_along_worst_axis_1e-16_ohm_m2": 66.8, "spin_polarisation_of_current_percent": 75}, "structure": {"cell": {"a": 9.146, "c": 7.073}, "sites": [["La", "4d", "1/3", "2/3", 0], ["La", "6g", 0.2523, 0, 0.25], ["Ge", "6g", 0.605, 0, 0.25], ["S", "2b", 0, 0, 0]], "relaxed_in": "r²SCAN", "starting_structure": "a guess, made by putting other elements into another crystal's structure, and relaxing or resizing it with learned potentials"}, "ground_state": {"method": "r²SCAN", "program": "dft", "energy_above_hull_meV_per_atom": 56, "magnetic_order": "ferromagnetic"}, "notes_on_the_results": {"notes": ["The plasma frequency is 1.34 eV in the ab plane and 1.52 along c, with a root mean square of 1.40.", "The resistivity times λ is 66.8 × 10⁻¹⁶ Ω m² in the ab plane and 43.6 along c, with a harmonic mean of 56.7.", "The mean plasma frequency is 1.31 eV for the majority spin and 0.50 eV for the minority spin, which add in squares. In these sums the two spins have 0.44 and 0.06 states per eV and atom, with root-mean-square velocities of 2.06 and 2.13 × 10⁵ m/s. With one relaxation time, the current's spin polarisation is 75%, in favour of the majority spin.", "The remaining notes are on the crystal's structure and ground state.", "DFT often gives a metal weak moments that the real one lacks, so this one's may not be real."]}, "run_times": {"this_property": ["r²SCAN single point with band energies, 7 runs (18 atoms, 252 k-points, spin-polarised): from 29 s (bands at 48 k-points) to 4.9 min (bands at 320 k-points) on 16 vCPUs, summing to 12 min.", "BoltzTraP2, band interpolation and Boltzmann transport, 4 runs (18 atoms): from 3 s (16 bands, 20 irreducible k-points) to 5 s (17 bands, 240 irreducible k-points) on 4 vCPUs (AMD EPYC), summing to 16 s.", "Together these used 3.1 vCPU-hours."]}}